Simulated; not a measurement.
{"material": "amorphous Si₅₆Ta₂₂Y₂₂ oxynitride with 23% N", "family": "silicate, aluminate and oxynitride glasses", "design": {"Al": 0, "Mg": 0, "Sr": 0, "La": 0, "Y": 22, "Sc": 0, "Ta": 22, "Ti": 0, "nitrogen": 23}, "nominal_atomic_percent": {"Si": 20.05, "Ta": 7.88, "Y": 7.88, "O": 49.44, "N": 14.77}, "method": "One small cell of this glass, which a learned potential quenched from the melt. r²SCAN in the DFT code relaxed the atoms without spin, in a cell whose volume the potential had set, and HSE06 was run on the result. A gap lies between a cell's highest filled and lowest empty levels at Γ, so tail and defect states count. The formation energy is from the elements' crystals and O₂ and N₂ molecules, with no correction. The quench is many orders of magnitude faster than any real melt's, and the glass has no hydrogen or pores, so a deposited film may be denser or lighter. This composition may crystallise, unmix or lose nitrogen when it is really melted.", "check_against_measurements": "None of these values has been checked against measurements.", "atoms_in_the_cell": {"N": 11, "O": 39, "Si": 15, "Ta": 6, "Y": 7}, "shows_crystalline_order": false, "formation_energy_ev_per_atom": -2.673, "r2scan_gap_ev": 3.566, "hse06_gap_ev": 4.555, "relaxation": {"converged": true, "steps": 11, "energy_change_ev": -0.219, "largest_force_left_ev_per_angstrom": 0.039}, "structure_from_the_learned_potential": {"cubic_cell_side_angstrom": 10.231, "positions_angstrom": {"N": [[5.289, 0.658, 4.382], [3.28, 8.331, 8.97], [6.087, 9.4, 0.635], [7.749, 1.884, 4.911], [5.209, 2.406, 0.261], [7.889, 5.915, 3.894], [0.147, 1.78, 3.283], [3.129, 6.517, 6.598], [7.072, 3.15, 8.453], [0.962, 10.204, 8.413], [3.456, 0.529, 9.713]], "O": [[6.5, 2.465, 2.62], [9.67, 2.36, 9.465], [9.118, 4.825, 8.875], [1.417, 5.22, 8.676], [1.813, 4.612, 1.968], [7.206, 8.124, 5.316], [5.656, 5.93, 5.455], [3.098, 3.622, 4.251], [6.845, 4.535, 1.086], [9.445, 5.39, 2.068], [2.652, 0.509, 4.14], [8.829, 0.153, 8.318], [2.823, 2.263, 1.76], [0.631, 9.232, 2.923], [3.65, 10.122, 2.024], [7.533, 0.063, 2.921], [9.932, 4.167, 4.637], [5.805, 6.814, 2.516], [0.074, 6.669, 4.545], [2.717, 3.25, 9.596], [6.147, 0.8, 7.198], [5.302, 3.363, 5.915], [8.287, 8.144, 2.068], [4.504, 4.199, 2.142], [7.526, 6.784, 0.036], [3.388, 10.189, 6.973], [9.964, 8.153, 6.936], [4.082, 5.553, 8.918], [8.538, 0.22, 0.452], [5.485, 7.451, 7.787], [0.796, 0.718, 0.644], [8.942, 2.978, 6.845], [3.528, 6.076, 3.817], [4.304, 8.497, 3.998], [3.617, 7.603, 1.539], [9.756, 0.145, 5.753], [8.006, 5.957, 6.674], [3.132, 3.896, 7.012], [1.202, 2.209, 6.026]], "Si": [[3.905, 7.024, 8.039], [3.0, 3.768, 2.6], [4.297, 7.179, 2.951], [2.664, 9.895, 8.423], [9.523, 5.456, 3.754], [9.945, 0.641, 9.617], [9.975, 9.741, 7.263], [2.857, 4.491, 8.502], [6.732, 1.283, 3.697], [3.573, 2.08, 0.199], [7.612, 9.508, 1.462], [8.769, 3.302, 8.419], [4.047, 10.089, 3.604], [5.764, 3.38, 1.5], [7.199, 6.469, 5.336]], "Ta": [[9.862, 2.21, 5.067], [4.211, 9.094, 0.435], [7.49, 6.255, 1.835], [6.804, 2.459, 6.53], [1.345, 0.627, 2.479], [3.917, 5.173, 5.485]], "Y": [[0.465, 4.405, 0.366], [9.272, 8.663, 4.259], [6.866, 5.652, 8.632], [3.28, 1.919, 5.805], [6.624, 0.996, 9.392], [0.124, 6.07, 6.841], [5.418, 9.118, 6.199]]}}, "structure_relaxed_by_dft": {"cubic_cell_side_angstrom": 10.231, "positions_angstrom": {"N": [[5.239, 0.723, 4.379], [3.304, 8.334, 8.965], [6.071, 9.366, 0.606], [7.748, 1.854, 4.94], [5.222, 2.39, 0.356], [7.907, 5.945, 3.9], [0.089, 1.679, 3.258], [3.212, 6.526, 6.6], [7.081, 3.118, 8.438], [0.974, 10.197, 8.387], [3.491, 0.545, 9.692]], "O": [[6.489, 2.62, 2.72], [9.704, 2.361, 9.444], [9.148, 4.8, 8.836], [1.466, 5.246, 8.694], [1.792, 4.634, 1.989], [7.223, 8.124, 5.347], [5.668, 5.958, 5.466], [3.054, 3.617, 4.243], [6.79, 4.605, 1.046], [9.438, 5.41, 2.061], [2.621, 0.509, 4.11], [8.837, 0.172, 8.282], [2.8, 2.283, 1.755], [0.653, 9.15, 2.898], [3.629, 10.123, 1.993], [7.436, 0.15, 2.854], [9.896, 4.086, 4.552], [5.825, 6.815, 2.552], [0.097, 6.597, 4.606], [2.752, 3.27, 9.605], [6.129, 0.799, 7.21], [5.313, 3.404, 5.925], [8.243, 8.189, 2.113], [4.461, 4.251, 2.132], [7.642, 6.796, 0.035], [3.411, 10.173, 6.959], [9.952, 8.12, 6.992], [4.138, 5.553, 8.898], [8.486, 0.222, 0.414], [5.541, 7.451, 7.799], [0.757, 0.662, 0.632], [8.946, 2.95, 6.828], [3.533, 6.082, 3.826], [4.326, 8.534, 3.971], [3.64, 7.581, 1.543], [9.762, 0.085, 5.738], [7.984, 5.911, 6.685], [3.134, 3.904, 7.016], [1.166, 2.158, 6.034]], "Si": [[3.966, 7.036, 8.049], [2.98, 3.781, 2.608], [4.308, 7.185, 2.964], [2.685, 9.894, 8.412], [9.521, 5.433, 3.759], [9.954, 0.631, 9.575], [9.982, 9.725, 7.256], [2.895, 4.498, 8.506], [6.694, 1.349, 3.707], [3.586, 2.081, 0.23], [7.583, 9.534, 1.453], [8.768, 3.276, 8.406], [4.029, 10.127, 3.572], [5.746, 3.445, 1.544], [7.211, 6.475, 5.35]], "Ta": [[9.851, 2.171, 5.033], [4.211, 9.067, 0.442], [7.512, 6.274, 1.847], [6.798, 2.458, 6.534], [1.31, 0.56, 2.47], [3.955, 5.185, 5.49]], "Y": [[0.501, 4.385, 0.358], [9.305, 8.61, 4.271], [6.86, 5.649, 8.706], [3.251, 1.918, 5.789], [6.573, 1.012, 9.401], [0.057, 6.048, 6.901], [5.419, 9.142, 6.145]]}}, "run_times": ["a learned potential's quench at 7 K/ps in LAMMPS, 4 melts to a run, 4 runs (399 to 400 atoms): 2,716 to 3,638 s each on 4 vCPUs (AMD EPYC, Intel Xeon).", "a learned potential's quench of 6 small cells in LAMMPS (78 atoms): 240 s on 4 vCPUs (AMD EPYC).", "r²SCAN relaxation, 6 runs (78 to 81 atoms): 41 to 125 s each on 16 vCPUs (AMD EPYC, Intel Xeon).", "r²SCAN single point, 6 runs (78 to 81 atoms): 5 to 12 s each on 16 vCPUs (AMD EPYC).", "HSE06 single point, 6 runs (78 to 81 atoms): 12 to 26 s each on 16 vCPUs (AMD EPYC)."]}